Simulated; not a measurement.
{"reaction": "Cu(iPr-amd) + Al(CH3)3 → Cu(CH3) + Al(iPr-amd)(CH3)2", "what": "Exchange of ligands in the gas: iPr-amd on Cu changes places with CH3 on the Al of Al(CH3)3.", "abbreviations": {"iPr-amd": "N,N'-diisopropylacetamidinate, C8H17N2"}, "about": "One reaction of two uncharged molecules in the gas. The first is a precursor for atomic layer or chemical vapour deposition, a fragment of one or the product of its earlier exchanges, and the other a co-reactant, etchant, by-product or radical that it may meet. Such reactions run where doses overlap, and are only analogues of those on a surface. The reaction was listed by rule, so the same pair may react faster in another way, and its molecules may never have been made. Each is taken as a monomer, though some, such as BH3 and many of Al's, dimerise. Formulas show which atoms are joined, and no multiple bonds.", "method": {"program": "PySCF 2.15.1, in Gaussian basis sets with density fitting. Elements beyond Kr have scalar-relativistic core potentials, and lighter ones no relativity.", "search": "The learned potential OrbMol-v2 searched each molecule's shapes, conformers and spins. It sought the path from random guesses with the bonds half made, and by drawing the free molecules together, and followed each saddle down on both sides. Isomers of one complex are taken to interconvert freely.", "structures": "The lowest few forms of each molecule and the lowest path's saddles were relaxed in ωB97X-D3(BJ), in def2-TZVP with def2-SVP on C and H. So were that path's intermediates, and the reactants' complex and the deepest one where the potential binds them by over 34 kJ/mol, in one whole spin. That functional also gave the harmonic vibrations (by finite differences), the dipoles, the Mayer bond orders and the Hirshfeld charges, whose free atoms are spherical, spin-restricted Hartree–Fock ones.", "energies": "Single points on those structures in def2-TZVPD, with no counterpoise correction. ωB97M-V is the main method, and each molecule has the spin that is lowest in it. Open shells are unrestricted, and so is a singlet saddle, pair's complex or molecule with a partly filled d shell, where ωB97X-D3(BJ) finds that lower. Those states were tested for stability only in that functional, from which the others start. The d⁰ molecules of Cr, Ru and Os were tested too, unless a doubt says otherwise, but are taken as open shells only where all four functionals prefer that by 8 kJ/mol or more, since exact exchange favours it. Other singlet molecules are restricted and untested. r²SCAN has no exact exchange, and usually puts barriers too low. Spin–orbit coupling is left out, but for the levels of free O, OH and halogen atoms, which are from separate first-order PBE0 runs in our DFT code.", "thermal_terms": "Ideal gases at 1 bar, of rigid rotors with unscaled harmonic vibrations, each in one conformer. The entropy of modes under about 100 cm⁻¹ is damped by Grimme's formula. All the methods share these terms.", "rates": "Transition-state theory from the free reactants over each saddle, with Eckart's tunnelling. That is in series with their meeting, as hard spheres 5 Å across, and with the products' parting, by detailed balance with such a meeting (or for a single product, with its falling apart at kT/h). They're forward rates, in the limit of high pressure, with any complex in a steady state. An error of 10 kJ/mol changes one eightfold at 300 °C. The shared entropies' error can be tenfold too, and isn't in the spread."}, "known_errors": ["Against measurements on small molecules, ωB97M-V missed three of our five marks. Its reaction enthalpies are off by 7 kJ/mol on average (8%) in 27 cases with no transition metal, which passed, and by 20 (24%) in 14 with one, which missed. Its 16 rates of abstraction are off threefold on average, which passed. Its 12 other rates are off twentyfold, and their changes between like cases by 106%, which missed. The worst are its only two of transition metals: Ti(NMe2)4 with NH3 is ten million times too slow, for no known reason, and Fe(CO)4 with H2, which changes spin, 20,000 times too fast. Its 20 activation energies are off by 7 kJ/mol (42%), which missed. In that order CCSD(T), which lacks that Ti case, is off by 6%, 16%, elevenfold, eightfold and 21%. Four more cases have no calculated rate. Nearly all the rates are of silanes and germanes, and none is of Mo, W, Ru, Rh or Ir, nor of an exchange between centres, a silylation, an addition to an oxo or a transfer of O.", "In 47 random cases with a rate, most of them small, a separate search from other random starts gave one over ten times higher in 1 (2%), by 300,000 times, and over ten times lower in 2.", "DFT refines only the potential's lowest saddle for a stage, unless that fails. "], "molecules": {"Cu(iPr-amd)": {"spin": "singlet", "reacting_bonds": ["Cu–N 2.02 Å, order 0.49; summed over that group's 2 donor atoms, 0.97"], "charges_e": ["Cu +0.36"], "dipole_D": 0.46, "symmetry_number": 2}, "Al(CH3)3": {"spin": "singlet", "reacting_bonds": ["Al–C 1.96 Å, order 1.05"], "dipole_D": 0.01, "symmetry_number": 6}, "Cu(CH3)": {"spin": "singlet", "reacting_bonds": ["Cu–C 1.91 Å, order 1.11"], "charges_e": ["Cu +0.27"], "dipole_D": 2.47, "symmetry_number": 3}, "Al(iPr-amd)(CH3)2": {"spin": "singlet", "reacting_bonds": ["Al–N 1.94 Å, order 0.65; summed over that group's 2 donor atoms, 1.30"], "charges_e": ["Al +0.47"], "dipole_D": 3.86, "symmetry_number": 2}}, "reaction_enthalpy_at_298_K_kJ_mol": {"ωB97M-V": -123.4, "PW6B95-D3(BJ)": -128.5, "PBE0-D3(BJ)": -128.5, "r²SCAN-D4": -133.2, "range": "9.8 kJ/mol, 8% of their mean size", "signs": "agree"}, "of_which_zero_point_kJ_mol": 4.7, "reaction_entropy_at_298_K_J_mol_K": -27.9, "ωB97M-V_reaction_free_energy_at_1_bar_kJ_mol": {"100 °C": -113.3, "200 °C": -110.9, "300 °C": -108.6, "400 °C": -106.3}, "paths": [{"whole_spin": "singlet", "tries": 104, "path": "The lowest found. A lower one may exist.", "stages": [{"no_barrier": "On the potential the free reactants can fall together into an intermediate with both the old and the new bonds with no barrier. ωB97X-D3(BJ) single points at 26 places on that approach, from +5 to -264 kJ/mol over those molecules in their lowest spins, show none over 4 kJ/mol, though one between two of them wouldn't show, and that functional and basis tend to bind more than ωB97M-V does."}, {"saddle_between": "an intermediate with both the old and the new bonds and the products' complex, by descents on the potential, whose saddle is like this one", "imaginary_mode_cm-1": "112i", "enthalpy_over_the_free_reactants_at_298_K_kJ_mol": {"ωB97M-V": -130.5, "PW6B95-D3(BJ)": -135.7, "PBE0-D3(BJ)": -133.2, "r²SCAN-D4": -144.8, "range": "14.3 kJ/mol, 11% of their mean size", "signs": "agree"}, "of_which_zero_point_kJ_mol": 8.3, "entropy_at_298_K_J_mol_K": -216.2, "parting": ["Cu–N 2.75 Å, order 0.03", "Al–C 2.41 Å, order 0.41"], "forming": ["Cu–C 2.01 Å, order 0.73", "Al–N 1.91 Å, order 0.75; summed over that group's 2 donor atoms, 1.04"], "other_bonds_between_the_two": ["Cu–Al 2.29 Å, order 0.30", "Cu–C 2.16 Å, order 0.39"], "charge_on_the_first_reactants_atoms_e": 0.29, "structure_Å": "Cu 0.00 0.00 0.00; C 0.26 -3.04 4.21; H 1.19 -3.54 3.89; H 0.48 -2.48 5.14; H -0.48 -3.81 4.46; C -0.28 -2.12 3.15; N -1.43 -1.43 3.31; C -2.24 -1.46 4.52; H -1.77 -2.13 5.26; C -2.29 -0.06 5.15; H -2.89 -0.06 6.08; H -1.27 0.29 5.39; H -2.74 0.66 4.45; C -3.64 -1.99 4.22; H -4.25 -2.05 5.14; H -4.16 -1.34 3.50; H -3.58 -3.00 3.79; N 0.27 -1.88 1.99; C 1.51 -2.48 1.53; H 2.18 -2.69 2.38; C 1.23 -3.79 0.79; H 2.16 -4.24 0.40; H 0.55 -3.61 -0.06; H 0.75 -4.52 1.46; C 2.24 -1.48 0.63; H 2.40 -0.53 1.15; H 1.67 -1.31 -0.31; H 3.23 -1.87 0.31; Al -1.48 -0.41 1.70; C -3.30 0.30 1.45; H -3.32 1.01 0.61; H -3.68 0.84 2.34; H -4.04 -0.49 1.22; C -1.46 -1.27 -0.55; H -0.89 -1.95 -1.20; H -1.99 -1.97 0.12; H -2.25 -0.79 -1.16; C -0.13 1.20 1.79; H -0.76 2.09 1.90; H 0.67 1.53 1.08; H 0.42 1.03 2.73"}], "lowest_complexes_found": [{"what": "an intermediate with both the old and the new bonds", "enthalpy_over_the_free_reactants_at_298_K_kJ_mol": {"ωB97M-V": -226.0, "PW6B95-D3(BJ)": -228.1, "PBE0-D3(BJ)": -232.1, "r²SCAN-D4": -252.7, "range": "26.7 kJ/mol, 11% of their mean size", "signs": "agree"}, "entropy_at_298_K_J_mol_K": -206.6, "parting": ["Cu–N 1.90 Å, order 0.61", "Al–C 2.42 Å, order 0.36"], "forming": ["Cu–C 1.94 Å, order 0.82", "Al–N 1.97 Å, order 0.64"], "other_bonds_between_the_two": ["Cu–Al 2.38 Å, order 0.29"], "charge_on_the_first_reactants_atoms_e": 0.28}]}], "rates": {"°C": [100, 200, 300, 400], "log10_rate_constant_cm3_per_molecule_and_s": {"ωB97M-V": [-9.5, -9.5, -9.4, -9.4], "PW6B95-D3(BJ)": [-9.5, -9.5, -9.4, -9.4], "PBE0-D3(BJ)": [-9.5, -9.5, -9.4, -9.4], "r²SCAN-D4": [-9.5, -9.5, -9.4, -9.4], "range": [0.0, 0.0, 0.0, 0.0]}, "ωB97M-V_log10_chance_per_collision": [0.0, 0.0, 0.0, 0.0], "ωB97M-V_limited_at_300_°C_by": "the reactants' meeting, so this is only a ceiling, and the need to line up can make the real rate far lower", "ωB97M-V_tunnelling_factor_at_the_highest_saddle": [1.0, 1.0, 1.0, 1.0]}, "doubts": ["Some of these results are doubtful; see the notes after them."], "notes_on_the_results": {"doubts": ["Its highest saddle lies below the free reactants in electronic energy, where transition-state theory overstates the rate."]}, "run_times": ["search over shapes, conformers and spins, with the learned potential OrbMol-v2, 2 runs (28 to 36 atoms): 116 to 205 s each on 16 vCPUs (AMD EPYC).", "ωB97X-D3(BJ) relaxations and vibrations, and single points in four functionals, in PySCF, 3 runs (5 to 36 atoms): 55 to 5,118 s each on 16 vCPUs (AMD EPYC).", "search over shapes, conformers and spins, with the learned potential OrbMol-v2, 2 runs (5 to 13 atoms): 16 to 26 s each on 4 vCPUs (AMD EPYC).", "ωB97X-D3(BJ) relaxations and vibrations, and single points in four functionals, in PySCF (13 atoms): 320 s on 4 vCPUs (AMD EPYC).", "search for a reaction's path, with the learned potential OrbMol-v2 (41 atoms): 2,507 s on 16 vCPUs (AMD EPYC).", "ωB97X-D3(BJ) single points along a path, in PySCF (41 atoms): 2,049 s on 32 vCPUs (AMD EPYC).", "ωB97X-D3(BJ) saddle search and vibrations, and single points in four functionals, in PySCF (41 atoms): 6,088 s on 32 vCPUs (AMD EPYC).", "ωB97X-D3(BJ) relaxation of a complex, its vibrations, and single points in four functionals, in PySCF (41 atoms): 5,071 s on 32 vCPUs (AMD EPYC)."]}